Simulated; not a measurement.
{"material": "Im-3m W(100) on Pnnm CaCl₂(010)", "family": "metals on semiconductors and insulators", "design": {"substrate": "CaCl2", "film": "W", "fit": 1}, "method": "One abrupt interface between two stoichiometric slabs in vacuum, at 0 K, with the film strained to the substrate. Each crystal was relaxed beforehand in r²SCAN+rVV10 in VASP. The learned potential PET-MAD ranked its faces and endings, and with D3 chose the arrangement, and but for a ferromagnet set the film's thinning and inner displacements and each slab's far face, which DFT holds as they are. r²SCAN+rVV10 in our DFT code (PAW, 480 eV, dipole correction) relaxed up to 6 Å on each side of the interface, and the same atoms of each slab alone, for up to three pairs of endings. The values are those of the pair with the highest work of separation less what its two cuts cost in the potential. Band edges are those of the unstrained bulk crystals in HSE06, plus any spin–orbit shift from r²SCAN in VASP, lined up by the atoms' potentials in each slab's middle, and followed to the interface along any field there.", "check_against_measurements": {"summary": "The barriers were compared with published measurements on 249 pairs, whatever face was measured and with a pair's two barriers related by its measured gap, and were 0.45 eV off for electrons and 0.53 for holes (root mean square), with the largest misses on wide gaps. Their differences between two substrates under one metal beat predicting none, though for electrons only narrowly without the gaps of over 5 eV, but those between two metals on one substrate didn't: they were 0.44 eV off against 0.38, though 70% of those measured at 0.2 eV or more had the right sign. The works were compared with those of 62 pairs, mostly from liquid drops on ceramics or glass and then raised by 28% (the median by which the solid metals' calculated surface energies exceed their liquids' measured surface tensions), and were 0.76 J/m² too high on average, most of all on nitrides, SiC and diamond, and their differences were worse than predicting none (1.04 against 0.54 J/m²). The dipole is unchecked. Where two metals' barriers were calculated to differ by 0.65 eV or more, the measured difference was typically a third of that, so a ranking of metals is the calculation's, and may not hold in real contacts. The 25 electron barriers that were calculated at 0.6 eV or less, with 1.5 eV or more for holes, were 0.5 eV too low on average. About a fifth of the library was added after this comparison: most of its magnets, ordered alloys and semimetals, every crystal of over 24 atoms, and those with Pr, Nd or a noble gas. Eleven electron barriers with those metals, seven of them Cr's, were then 0.77 eV off, or 0.43 without Cr on BN, which was 2.2 eV too low. Three more were stopped unfinished.", "properties": {"electron barrier": {"bar": "missed, with an error in a change of substrate of 0.63 eV, against a bar of 0.40 and 1.31 for predicting no change", "least_change_taken_as_resolved": "0.65 eV"}, "hole barrier": {"bar": "missed, with an error in a change of substrate of 0.80 eV, against a bar of 0.40 and 1.71 for predicting no change", "least_change_taken_as_resolved": "0.8 eV"}}, "failed": {"a barrier's change between two metals on one substrate": "an error of 0.44 eV, against a bar of 0.40 and 0.38 for predicting no change", "work of separation": "an error in a change of 1.04 J/m², against a bar of 0.45 and 0.54 for predicting no change"}}, "known_limit": "Against measurements of liquid metals on crystals with a gap, this method's works of separation did worse than predicting no change. They are those of ideal, clean faces, and can be many times the measured ones, above all on diamond, SiC and nitrides.", "warnings": ["Nothing tests whether the two crystals would react, or whether this interface could be grown. Other faces, endings or oxygen contents can give very different values."], "substrate": {"formula": "CaCl2", "space_group": "Pnnm", "lattice_lengths_A": [6.204, 6.471, 4.142], "face": "(010)", "cells_in_the_ending": 1, "outer_planes_before_relaxing": "Cl, Ca at 1.1 Å, Cl at 2.2 Å", "hse06_gap_eV": 7.04, "spin_orbit_coupling_included": false, "bare_ionisation_energy_eV": 8.97, "bare_electron_affinity_eV": 1.92}, "film": {"formula": "W", "space_group": "Im-3m", "lattice_lengths_A": [3.159, 3.159, 3.159], "face": "(100)", "cells_in_the_ending": 1, "outer_planes_before_relaxing": "W, W at 1.6 Å", "bare_work_function_eV": 4.5}, "fit": "8 cells of W(100) on 3 of CaCl₂(010), with [001] along [100], in 77.1 Å² and 118 atoms; the film is strained by −1.7% and −1.8% in the plane and +1.4% along its normal", "values": {"electron_barrier_eV": 2.44, "hole_barrier_eV": 4.6, "work_of_separation_J_per_m2": 0.83, "shortest_distance_across_A": 2.48, "interface_dipole_eV": 0.14}, "standard_errors": {}, "definitions": {"electron_barrier_eV": "The substrate's conduction edge less the Fermi level.", "hole_barrier_eV": "The Fermi level less the substrate's valence edge.", "work_of_separation_J_per_m2": "The energy to part the interface into two relaxed slabs, with the film still strained.", "shortest_distance_across_A": "The shortest distance between an atom of the substrate and one of the film.", "interface_dipole_eV": "How far joining raises the film's levels against the substrate's, from where a common vacuum level puts them."}, "search": ["the learned potential PET-MAD, with D3's dispersion, relaxed 32 placings, and has a work of separation of 0.92 J/m² for this one", "CaCl₂ ends, before relaxing and in one cell of its face, in Cl, Ca at 1.1 Å, Cl at 2.2 Å"], "other_endings": [], "bonding": "shortest distance across 2.48 Å (W–Cl, the film's atom first); contacts within 1.17 times their covalent radii and 0.7 Å of both atoms' shortest: W–Cl 6.5 per nm² at 2.48–2.66 Å, W–Ca 6.5 per nm² at 3.51–3.75 Å", "structure": {"cell_A": [[0.0, 6.204, 0.0], [-12.427, 0.0, 0.0], [0.0, 0.0, 44.8]], "symbols": "Cl Ca Cl Cl Ca Cl Cl Ca Cl Cl Ca Cl Cl Ca Cl Cl Ca Cl Cl Ca Cl Cl Ca Cl Cl Ca Cl Cl Ca Cl Cl Ca Cl Cl Ca Cl Cl Ca Cl Cl Ca Cl Cl Ca Cl Cl Ca Cl Cl Ca Cl Cl Ca Cl W W W W W W W W W W W W W W W W W W W W W W W W W W W W W W W W W W W W W W W W W W W W W W W W W W W W W W W W W W W W W W W W", "substrate_atoms": 54, "positions_from_the_learned_potential_A": [[-8.28, 4.19, 6.76], [-6.21, 3.15, 8.05], [-8.28, 1.54, 9.0], [-6.21, 4.71, 10.25], [-8.28, 0.0, 11.24], [-6.21, 1.42, 12.31], [-8.28, 4.52, 13.39], [-6.21, 3.1, 14.47], [-8.28, 1.68, 15.55], [-6.21, 4.78, 16.62], [-8.28, 0.0, 17.7], [-6.21, 1.42, 18.78], [-8.28, 4.52, 19.86], [-6.2, 3.1, 20.89], [-8.28, 1.62, 21.94], [-6.04, 4.65, 23.2], [-8.28, 5.92, 23.92], [-6.49, 1.63, 24.91], [-4.14, 4.19, 6.76], [-2.07, 3.15, 8.05], [-4.14, 1.54, 9.0], [-2.07, 4.71, 10.25], [-4.14, 0.0, 11.24], [-2.07, 1.42, 12.31], [-4.14, 4.52, 13.39], [-2.07, 3.1, 14.47], [-4.14, 1.68, 15.55], [-2.07, 4.78, 16.62], [-4.14, 0.0, 17.7], [-2.07, 1.42, 18.78], [-4.14, 4.52, 19.86], [-2.07, 3.08, 20.91], [-4.19, 1.62, 21.92], [-2.07, 4.93, 22.96], [-4.05, 0.09, 24.18], [-2.06, 2.01, 24.61], [-12.42, 4.19, 6.76], [-10.35, 3.15, 8.05], [-12.42, 1.54, 9.0], [-10.35, 4.71, 10.25], [-12.43, 0.0, 11.24], [-10.36, 1.42, 12.31], [0.0, 4.52, 13.39], [-10.36, 3.1, 14.47], [0.0, 1.68, 15.55], [-10.36, 4.78, 16.62], [0.0, 0.0, 17.7], [-10.36, 1.42, 18.78], [0.0, 4.52, 19.86], [-10.37, 3.1, 20.89], [-12.38, 1.61, 21.92], [-10.53, 4.65, 23.19], [-0.09, 0.09, 24.18], [-10.06, 1.63, 24.9], [-0.5, 3.0, 38.04], [-11.38, 1.45, 36.6], [-0.51, 3.0, 34.94], [-11.38, 1.45, 33.37], [-0.51, 3.0, 31.75], [-11.37, 1.46, 30.19], [-0.52, 2.98, 28.53], [-2.06, 1.33, 26.95], [-9.82, 3.0, 38.04], [-8.27, 1.45, 36.6], [-9.83, 3.0, 34.94], [-8.27, 1.45, 33.37], [-9.83, 3.0, 31.75], [-8.27, 1.45, 30.16], [-9.82, 3.01, 28.54], [-11.28, 1.5, 27.07], [-6.71, 3.0, 38.04], [-5.16, 1.45, 36.6], [-6.72, 3.0, 34.94], [-5.17, 1.45, 33.37], [-6.72, 3.0, 31.75], [-5.18, 1.46, 30.19], [-6.72, 3.01, 28.53], [-8.26, 1.47, 26.93], [-3.61, 3.0, 38.04], [-2.06, 1.45, 36.6], [-3.61, 3.0, 34.94], [-2.06, 1.45, 33.37], [-3.61, 3.0, 31.75], [-2.06, 1.45, 30.19], [-3.59, 2.98, 28.53], [-5.26, 1.5, 27.07], [-0.5, 6.1, 38.04], [-11.38, 4.55, 36.6], [-0.51, 6.1, 34.94], [-11.38, 4.55, 33.37], [-0.51, 6.1, 31.76], [-11.38, 4.55, 30.19], [-0.48, 6.12, 28.58], [-2.05, 4.86, 26.98], [-9.82, 6.1, 38.04], [-8.27, 4.55, 36.6], [-9.83, 6.1, 34.94], [-8.27, 4.55, 33.37], [-9.83, 6.1, 31.75], [-8.27, 4.56, 30.2], [-9.82, 6.1, 28.52], [-11.55, 4.51, 27.09], [-6.71, 6.1, 38.04], [-5.16, 4.55, 36.6], [-6.72, 6.1, 34.94], [-5.17, 4.55, 33.37], [-6.72, 6.1, 31.75], [-5.17, 4.55, 30.19], [-6.73, 6.1, 28.51], [-8.28, 4.58, 27.13], [-3.61, 6.1, 38.04], [-2.06, 4.55, 36.6], [-3.61, 6.1, 34.94], [-2.06, 4.55, 33.37], [-3.62, 6.1, 31.76], [-2.06, 4.55, 30.17], [-3.64, 6.12, 28.58], [-4.97, 4.5, 27.08]], "relaxed_positions_A": [[-8.28, 4.19, 6.76], [-6.21, 3.15, 8.05], [-8.28, 1.54, 9.0], [-6.21, 4.71, 10.25], [-8.28, 0.0, 11.24], [-6.21, 1.42, 12.31], [-8.28, 4.52, 13.39], [-6.21, 3.1, 14.47], [-8.28, 1.68, 15.55], [-6.21, 4.78, 16.62], [-8.28, 0.0, 17.7], [-6.21, 1.42, 18.78], [-8.28, 4.52, 19.86], [-6.2, 3.11, 20.91], [-8.28, 1.63, 21.91], [-6.05, 4.7, 23.17], [-8.28, 5.98, 23.93], [-6.52, 1.7, 24.92], [-4.14, 4.19, 6.76], [-2.07, 3.15, 8.05], [-4.14, 1.54, 9.0], [-2.07, 4.71, 10.25], [-4.14, 0.0, 11.24], [-2.07, 1.42, 12.31], [-4.14, 4.52, 13.39], [-2.07, 3.1, 14.47], [-4.14, 1.68, 15.55], [-2.07, 4.78, 16.62], [-4.14, 0.0, 17.7], [-2.07, 1.42, 18.78], [-4.14, 4.52, 19.86], [-2.07, 3.08, 20.96], [-4.19, 1.63, 21.93], [-2.07, 4.98, 22.92], [-4.05, 0.11, 24.22], [-2.07, 2.01, 24.69], [-12.42, 4.19, 6.76], [-10.35, 3.15, 8.05], [-12.42, 1.54, 9.0], [-10.35, 4.71, 10.25], [-12.43, 0.0, 11.24], [-10.36, 1.42, 12.31], [0.0, 4.52, 13.39], [-10.36, 3.1, 14.47], [0.0, 1.68, 15.55], [-10.36, 4.78, 16.62], [0.0, 0.0, 17.7], [-10.36, 1.42, 18.78], [0.0, 4.52, 19.86], [-10.37, 3.11, 20.91], [-12.38, 1.63, 21.93], [-10.52, 4.7, 23.17], [-0.08, 0.11, 24.22], [-10.04, 1.7, 24.93], [-0.5, 2.96, 38.09], [-11.38, 1.41, 36.65], [-0.51, 2.96, 34.99], [-11.38, 1.41, 33.42], [-0.51, 2.96, 31.81], [-11.37, 1.42, 30.22], [-0.52, 2.94, 28.6], [-2.06, 1.19, 27.03], [-9.82, 2.96, 38.09], [-8.27, 1.41, 36.65], [-9.83, 2.96, 34.99], [-8.28, 1.41, 33.42], [-9.83, 2.97, 31.8], [-8.28, 1.41, 30.2], [-9.81, 3.0, 28.6], [-11.21, 1.52, 27.12], [-6.72, 2.96, 38.09], [-5.17, 1.41, 36.65], [-6.72, 2.96, 34.99], [-5.17, 1.41, 33.42], [-6.72, 2.97, 31.8], [-5.19, 1.42, 30.22], [-6.74, 3.0, 28.6], [-8.28, 1.43, 26.89], [-3.61, 2.96, 38.09], [-2.06, 1.41, 36.65], [-3.62, 2.96, 34.99], [-2.06, 1.41, 33.42], [-3.62, 2.96, 31.81], [-2.06, 1.4, 30.23], [-3.6, 2.94, 28.6], [-5.35, 1.52, 27.12], [-0.5, 6.06, 38.09], [-11.38, 4.51, 36.65], [-0.51, 6.06, 34.99], [-11.38, 4.51, 33.42], [-0.51, 6.07, 31.81], [-11.39, 4.51, 30.23], [-0.48, 6.08, 28.62], [-2.06, 4.75, 26.99], [-9.82, 6.06, 38.09], [-8.27, 4.51, 36.65], [-9.83, 6.06, 34.99], [-8.28, 4.51, 33.42], [-9.83, 6.06, 31.8], [-8.28, 4.52, 30.25], [-9.83, 6.05, 28.56], [-11.66, 4.42, 27.09], [-6.72, 6.06, 38.09], [-5.17, 4.51, 36.65], [-6.72, 6.06, 34.99], [-5.17, 4.51, 33.42], [-6.72, 6.06, 31.8], [-5.16, 4.51, 30.23], [-6.72, 6.05, 28.56], [-8.28, 4.56, 27.15], [-3.61, 6.06, 38.09], [-2.06, 4.51, 36.65], [-3.62, 6.06, 34.99], [-2.06, 4.51, 33.42], [-3.62, 6.07, 31.81], [-2.06, 4.51, 30.21], [-3.64, 6.08, 28.62], [-4.89, 4.42, 27.09]], "largest_force_eV_per_A": 0.067}, "run_times": ["structure search with the learned potential PET-MAD and D3 (118 atoms): 162 s on 16 vCPUs (AMD EPYC).", "r²SCAN+rVV10 potentials and edges of a bulk crystal in our DFT code (6 atoms): 4 s on 16 vCPUs (AMD EPYC).", "HSE06 band edges of a bulk crystal in our DFT code (6 atoms): 8 s on 16 vCPUs (AMD EPYC).", "r²SCAN+rVV10 relaxation of a slab in our DFT code, 3 runs (54 to 118 atoms): 25 to 699 s each on 16 vCPUs (AMD EPYC, Intel Xeon).", "r²SCAN+rVV10 single point of a slab in our DFT code (118 atoms): 217 s on 60 vCPUs (AMD EPYC).", "r²SCAN+rVV10 single point of a slab in our DFT code, 2 runs (54 to 64 atoms): 71 to 165 s each on 16 vCPUs (Intel Xeon)."]}